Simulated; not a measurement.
{"material": "F-43m ZnSe(100) on F-43m AlSb(110)", "family": "junctions of semiconductors and insulators", "design": {"substrate": "AlSb", "film": "ZnSe", "fit": 1}, "method": "One abrupt interface between two stoichiometric slabs in vacuum, at 0 K, with the film strained to the substrate. Indices are on the axes of each space group's standard setting. Each crystal was relaxed beforehand in r²SCAN+rVV10 in VASP. The learned potential PET-MAD ranked its faces and endings, and with D3 chose the arrangement, and but for magnetic metals and some other magnets set the film's thinning and inner displacements and each slab's far face, which DFT holds as they are. r²SCAN+rVV10 in our DFT code (PAW, 480 eV, dipole correction) relaxed up to 6 Å on each side of the interface, and the same atoms of each slab alone, for up to three pairs of endings. The values are those of the pair with the highest work of separation less the cost of its two cuts, which is the potential's less what the bare slabs gain in DFT. Band edges are those of the unstrained bulk crystals in HSE06, plus any spin–orbit shift from r²SCAN in VASP, lined up by the atoms' potentials in each slab's middle, and followed to the interface along any field there.", "check_against_measurements": {"summary": "The valence offsets were compared with published measurements on 103 pairs, whatever face was measured, and the conduction offsets on 40, many of them derived from measured gaps. They were 0.91 and 0.93 eV off (root mean square). Half of the valence offsets were within 0.38 eV, but 19 missed by over 1 eV, and the worst by 3.9 eV. Sorted afterwards, those with a face that is said to be made neutral by a partly filled plane, or with a warning of a field, did no better than predicting no change, and those with a gap of over 6 eV were about 1.2 eV off. The work and the dipole are unchecked. About a fifth of the library was added after this comparison: most of its magnets, ordered alloys and semimetals, every crystal of over 24 atoms, and those with Pr, Nd or a noble gas.", "properties": {"valence offset": {"bar": "missed, with a mean error in a change of 0.92 eV, against a bar of 0.35 and 1.76 for predicting no change", "least_change_taken_as_resolved": "0.95 eV"}, "conduction offset": {"bar": "missed, with a mean error in a change of 0.70 eV, against a bar of 0.35 and 1.42 for predicting no change", "least_change_taken_as_resolved": "0.95 eV"}}}, "known_limit": "Our DFT code often warns that a k-mesh, which is shifted off Γ, lacks the crystal's symmetry. For 107 bulk crystals with that warning, the HSE06 gaps were within 0.1 eV of VASP's. Its effect on the slabs is untested.", "warnings": ["Nothing tests how far the two crystals would react in time, or whether this interface could be grown. Other faces, endings or oxygen contents can give very different values."], "caution": "Some of these results are doubtful; see the notes after them.", "substrate": {"formula": "AlSb", "space_group": "F-43m", "lattice_lengths_A": [6.165, 6.165, 6.165], "face": "(110)", "cells_in_the_ending": 1, "outer_planes_before_relaxing": "AlSb, AlSb at 2.2 Å", "on_the_relaxed_bare_face": "each element's outermost atom lies at a depth of 0.0 Å for Sb and 0.8 Å for Al", "hse06_gap_eV": 1.55, "r2scan_rvv10_gap_without_spin_orbit_coupling_eV": 1.45, "spin_orbit_coupling_included": true, "bare_ionisation_energy_eV": 5.07, "bare_electron_affinity_eV": 3.52}, "film": {"formula": "ZnSe", "space_group": "F-43m", "lattice_lengths_A": [5.645, 5.645, 5.645], "face": "(100)", "cells_in_the_ending": 2, "outer_planes_before_relaxing": "Se, Zn₂ at 1.4 Å, Se₂ at 2.8 Å", "on_the_relaxed_bare_face": "each element's outermost atom lies at a depth of 0.0 Å for Se and 1.7 Å for Zn", "note": "The lattice lengths are the unstrained crystal's, and the bare levels the strained film's.", "hse06_gap_eV": 2.34, "r2scan_rvv10_gap_without_spin_orbit_coupling_eV": 1.87, "spin_orbit_coupling_included": true, "bare_ionisation_energy_eV": 7.23, "bare_electron_affinity_eV": 4.89}, "fit": "10 cells of ZnSe(100) on 6 of AlSb(110), with [02-1] along [001], in 161.3 Å² and 272 atoms; the film is strained by +3.6% and −2.3% in the plane and −0.6% along its normal", "values": {"valence_offset_eV": -1.04, "conduction_offset_eV": -0.25, "work_of_separation_J_per_m2": 0.7, "shortest_distance_across_A": 2.37, "interface_dipole_eV": 1.12, "alignment": "staggered (type II), with the lower conduction edge in ZnSe and the higher valence edge in AlSb"}, "standard_errors": {"work_of_separation_J_per_m2": 0.21, "valence_offset_eV": 0.25, "conduction_offset_eV": 0.25, "interface_dipole_eV": 0.42, "shortest_distance_across_A": 0.06}, "definitions": {"valence_offset_eV": "The film's valence edge less the substrate's.", "conduction_offset_eV": "The film's conduction edge less the substrate's.", "work_of_separation_J_per_m2": "The energy to part the interface into two relaxed slabs, with the film still strained.", "shortest_distance_across_A": "The shortest distance between an atom of the substrate and one of the film.", "interface_dipole_eV": "How far joining raises the film's levels against the substrate's, from where a common vacuum level puts them.", "standard_errors": "Rough allowances for tied endings, a field in a slab, charge in r²SCAN's bands or a semimetal's gap on the k-mesh. They aren't statistical, and leave out the method's own error."}, "search": ["the learned potential PET-MAD, with D3's dispersion, relaxed 32 placings of 2 pairs of endings, and has a work of separation of 0.58 J/m² for this one", "AlSb ends, before relaxing and in one cell of its face, in AlSb, AlSb at 2.2 Å", "ZnSe(100) is made neutral by a partly filled outer plane, and ends, before relaxing and in 2 cells of its face, in Se, Zn₂ at 1.4 Å, Se₂ at 2.8 Å"], "other_endings": ["in the same DFT with ZnSe ending in Zn, Se₂ at 1.4 Å, Zn₂ at 2.8 Å, which ranks 0.14 J/m² behind: valence offset −0.54 eV, conduction offset +0.25 eV, dipole +0.29 eV and work of separation 0.28 J/m², with a bare ionisation energy of 5.89 eV for ZnSe and Se–Al nearest across (its joined cell's furthest atom, of Zn, moved 1.37 Å; less sure, for a rearranged joined cell and a rearranged bare slab)", "another pair of endings ties with the first, in this ranking or in the potential's alone, so its values could have come first"], "bonding": "shortest distance across 2.37 Å (Se–Al, the film's atom first); contacts within 1.17 times their covalent radii and 0.7 Å of both atoms' shortest: Se–Al 3.1 per nm² at 2.37–2.59 Å, Zn–Sb 2.5 per nm² at 2.57–2.83 Å, Se–Sb 0.6 per nm² at 2.59 Å, Zn–Al 0.6 per nm² at 2.64 Å", "structure": {"cell_A": [[0.0, 12.33, 0.0], [-13.078, 0.0, 0.0], [0.0, 0.0, 57.6]], "symbols": "Al Sb Al Sb Al Sb Al Sb Al Sb Al Sb Al Sb Al Sb Al Sb Al Sb Al Sb Al Sb Al Sb Al Sb Al Sb Al Sb Al Sb Al Sb Al Sb Al Sb Al Sb Al Sb Al Sb Al Sb Al Sb Al Sb Al Sb Al Sb Al Sb Al Sb Al Sb Al Sb Al Sb Al Sb Al Sb Al Sb Al Sb Al Sb Al Sb Al Sb Al Sb Al Sb Al Sb Al Sb Al Sb Al Sb Al Sb Al Sb Al Sb Al Sb Al Sb Al Sb Al Sb Al Sb Al Sb Al Sb Al Sb Al Sb Al Sb Al Sb Al Sb Al Sb Al Sb Al Sb Al Sb Al Sb Se Zn Zn Se Se Zn Zn Se Se Zn Zn Se Se Zn Zn Se Se Zn Zn Se Se Zn Zn Se Se Zn Zn Se Se Zn Zn Se Se Zn Zn Se Se Zn Zn Se Se Zn Zn Se Se Zn Zn Se Se Zn Zn Se Se Zn Zn Se Se Zn Zn Se Se Zn Zn Se Se Zn Zn Se Se Zn Zn Se Se Zn Zn Se Se Zn Zn Se Se Zn Zn Se Se Zn Zn Se Se Zn Zn Se Se Zn Zn Se Se Zn Zn Se Se Zn Zn Se Se Zn Zn Se Se Zn Zn Se Se Zn Zn Se Se Zn Zn Se Se Zn Zn Se Se Zn Zn Se Se Zn Zn Se Se Zn Zn Se Se Zn Zn Se", "substrate_atoms": 132, "positions_from_the_learned_potential_A": [[-8.73, 0.49, 7.96], [-6.54, 1.73, 7.15], [-6.54, 3.06, 9.47], [-8.72, 4.61, 9.61], [-8.72, 0.02, 11.77], [-6.54, 1.57, 11.73], [-6.54, 3.08, 13.93], [-8.72, 4.62, 13.93], [-8.72, 0.0, 16.11], [-6.54, 1.54, 16.11], [-6.54, 3.08, 18.29], [-8.72, 4.62, 18.29], [-8.72, 0.0, 20.47], [-6.54, 1.54, 20.47], [-6.54, 3.08, 22.65], [-8.72, 4.62, 22.65], [-8.71, 12.23, 24.94], [-6.54, 1.49, 24.77], [-6.43, 3.08, 26.87], [-8.62, 4.53, 26.75], [-9.08, 0.07, 29.29], [-6.76, 1.43, 28.93], [-8.73, 6.65, 7.96], [-6.54, 7.9, 7.15], [-6.54, 9.22, 9.47], [-8.72, 10.77, 9.61], [-8.72, 6.19, 11.77], [-6.54, 7.74, 11.73], [-6.54, 9.25, 13.93], [-8.72, 10.79, 13.93], [-8.72, 6.17, 16.11], [-6.54, 7.71, 16.11], [-6.54, 9.25, 18.29], [-8.72, 10.79, 18.29], [-8.72, 6.17, 20.47], [-6.54, 7.71, 20.47], [-6.54, 9.25, 22.65], [-8.72, 10.79, 22.65], [-8.71, 6.24, 24.73], [-6.55, 7.76, 24.91], [-6.52, 9.1, 27.26], [-8.74, 10.67, 27.23], [-8.47, 6.14, 28.75], [-6.25, 7.43, 29.49], [-4.37, 0.49, 7.96], [-2.18, 1.73, 7.15], [-2.18, 3.06, 9.47], [-4.36, 4.61, 9.61], [-4.36, 0.02, 11.77], [-2.18, 1.57, 11.73], [-2.18, 3.08, 13.93], [-4.36, 4.62, 13.93], [-4.36, 0.0, 16.11], [-2.18, 1.54, 16.11], [-2.18, 3.08, 18.29], [-4.36, 4.62, 18.29], [-4.36, 0.0, 20.47], [-2.18, 1.54, 20.47], [-2.18, 3.08, 22.65], [-4.36, 4.62, 22.65], [-4.36, 0.01, 24.76], [-2.17, 1.52, 24.84], [-2.23, 2.99, 27.06], [-4.27, 4.65, 26.98], [-4.51, 12.28, 29.12], [-2.41, 1.55, 29.36], [-4.37, 6.65, 7.96], [-2.18, 7.9, 7.15], [-2.18, 9.22, 9.47], [-4.36, 10.77, 9.61], [-4.36, 6.19, 11.77], [-2.18, 7.74, 11.73], [-2.18, 9.25, 13.93], [-4.36, 10.79, 13.93], [-4.36, 6.17, 16.11], [-2.18, 7.71, 16.11], [-2.18, 9.25, 18.29], [-4.36, 10.79, 18.29], [-4.36, 6.17, 20.47], [-2.18, 7.71, 20.47], [-2.18, 9.25, 22.65], [-4.36, 10.79, 22.65], [-4.38, 6.2, 24.81], [-2.22, 7.76, 24.86], [-2.18, 9.48, 26.92], [-4.48, 10.82, 26.93], [-3.81, 6.33, 29.0], [-2.0, 8.3, 29.27], [-0.01, 0.49, 7.96], [-10.9, 1.73, 7.15], [-10.9, 3.06, 9.47], [-13.08, 4.61, 9.61], [-0.0, 0.02, 11.77], [-10.9, 1.57, 11.73], [-10.9, 3.08, 13.93], [-13.08, 4.62, 13.93], [0.0, 0.0, 16.11], [-10.9, 1.54, 16.11], [-10.9, 3.08, 18.29], [0.0, 4.62, 18.29], [-13.08, 0.0, 20.47], [-10.9, 1.54, 20.47], [-10.9, 3.08, 22.65], [-13.08, 4.62, 22.65], [-13.03, 0.05, 24.75], [-10.84, 1.54, 24.84], [-10.9, 3.2, 26.93], [-0.08, 4.6, 26.92], [-0.07, 0.36, 28.84], [-11.04, 1.93, 29.19], [-0.01, 6.65, 7.96], [-10.9, 7.9, 7.15], [-10.9, 9.22, 9.47], [-13.08, 10.77, 9.61], [-0.0, 6.19, 11.77], [-10.9, 7.74, 11.73], [-10.9, 9.25, 13.93], [-13.08, 10.79, 13.93], [0.0, 6.17, 16.11], [-10.9, 7.71, 16.11], [-10.9, 9.25, 18.29], [0.0, 10.79, 18.29], [-13.08, 6.17, 20.47], [-10.9, 7.71, 20.47], [-10.9, 9.25, 22.65], [-13.08, 10.79, 22.65], [-0.07, 6.2, 24.79], [-10.94, 7.7, 24.82], [-10.94, 9.19, 27.03], [-13.03, 10.88, 26.92], [-0.44, 6.21, 28.97], [-10.9, 7.27, 28.98], [-7.4, 9.08, 50.45], [-3.62, 12.02, 48.74], [-5.95, 8.65, 48.74], [-6.09, 6.63, 47.39], [-4.78, 10.33, 47.42], [-8.07, 7.22, 46.02], [-4.12, 6.03, 46.02], [-7.4, 9.09, 44.58], [-3.48, 7.86, 44.58], [-4.13, 12.18, 43.22], [-5.44, 8.48, 43.22], [-6.09, 6.63, 41.78], [-4.79, 10.33, 41.78], [-2.82, 9.71, 40.42], [-6.75, 10.94, 40.42], [-7.4, 9.09, 38.97], [-3.48, 7.86, 38.97], [-4.13, 12.18, 37.61], [-5.44, 8.48, 37.61], [-6.01, 6.59, 36.12], [-4.84, 10.33, 36.18], [-2.94, 9.53, 34.89], [-6.79, 10.92, 34.8], [-7.52, 9.21, 33.29], [-3.64, 7.89, 33.22], [-10.01, 10.93, 31.38], [-5.73, 8.69, 31.79], [-4.36, 10.49, 30.69], [-2.17, 11.55, 50.45], [-11.47, 2.15, 48.74], [-0.71, 11.12, 48.74], [-0.86, 9.1, 47.39], [-12.63, 0.47, 47.42], [-2.83, 9.69, 46.02], [-11.96, 8.5, 46.02], [-2.17, 11.56, 44.58], [-11.32, 10.33, 44.58], [-11.98, 2.31, 43.22], [-0.21, 10.94, 43.22], [-0.86, 9.09, 41.78], [-12.63, 0.46, 41.78], [-10.67, 12.18, 40.42], [-1.52, 1.08, 40.42], [-2.17, 11.56, 38.97], [-11.32, 10.33, 38.97], [-11.98, 2.31, 37.61], [-0.21, 10.94, 37.61], [-0.88, 9.07, 36.16], [-12.67, 0.49, 36.22], [-10.66, 12.25, 34.98], [-1.49, 1.24, 34.92], [-2.32, 11.6, 33.73], [-11.2, 10.3, 33.67], [-4.35, 11.92, 32.49], [-0.26, 10.94, 32.89], [-12.43, 11.62, 30.87], [-4.79, 4.15, 50.45], [-1.0, 7.08, 48.74], [-3.33, 3.72, 48.74], [-3.47, 1.7, 47.39], [-2.17, 5.4, 47.42], [-5.45, 2.29, 46.02], [-1.5, 1.1, 46.02], [-4.79, 4.16, 44.58], [-0.86, 2.93, 44.58], [-1.52, 7.24, 43.22], [-2.82, 3.55, 43.22], [-3.48, 1.7, 41.78], [-2.17, 5.4, 41.78], [-0.21, 4.78, 40.42], [-4.13, 6.01, 40.42], [-4.79, 4.16, 38.97], [-0.86, 2.93, 38.97], [-1.52, 7.24, 37.61], [-2.82, 3.55, 37.61], [-3.53, 1.74, 36.16], [-2.12, 5.37, 36.07], [-0.19, 4.73, 34.64], [-4.08, 5.96, 34.69], [-4.56, 4.02, 33.17], [-0.68, 2.75, 33.17], [-6.7, 4.36, 32.25], [-2.52, 3.02, 31.59], [-2.16, 5.2, 30.59], [-12.63, 6.62, 50.45], [-8.85, 9.55, 48.74], [-11.18, 6.18, 48.74], [-11.32, 4.16, 47.39], [-10.01, 7.86, 47.42], [-0.22, 4.76, 46.02], [-9.35, 3.57, 46.02], [-12.63, 6.63, 44.58], [-8.71, 5.4, 44.58], [-9.36, 9.71, 43.22], [-10.67, 6.01, 43.22], [-11.32, 4.16, 41.78], [-10.02, 7.86, 41.78], [-8.06, 7.24, 40.42], [-11.98, 8.48, 40.42], [-12.63, 6.63, 38.97], [-8.71, 5.4, 38.97], [-9.36, 9.71, 37.61], [-10.67, 6.01, 37.61], [-11.37, 4.18, 36.11], [-9.95, 7.81, 36.16], [-7.9, 7.34, 34.78], [-11.98, 8.36, 34.92], [-12.71, 6.71, 33.2], [-8.64, 5.45, 33.35], [-1.74, 7.33, 31.81], [-10.44, 6.82, 32.41], [-9.67, 8.5, 30.93], [-10.02, 1.69, 50.45], [-6.24, 4.62, 48.74], [-8.56, 1.25, 48.74], [-8.7, 11.56, 47.39], [-7.4, 2.93, 47.42], [-10.68, 12.16, 46.02], [-6.73, 10.96, 46.02], [-10.02, 1.7, 44.58], [-6.09, 0.46, 44.58], [-6.75, 4.78, 43.22], [-8.06, 1.08, 43.22], [-8.71, 11.56, 41.78], [-7.4, 2.93, 41.78], [-5.44, 2.31, 40.42], [-9.36, 3.55, 40.42], [-10.02, 1.7, 38.97], [-6.09, 0.46, 38.97], [-6.75, 4.78, 37.61], [-8.06, 1.08, 37.61], [-8.69, 11.57, 36.21], [-7.43, 2.96, 36.13], [-5.47, 2.37, 34.78], [-9.4, 3.59, 34.79], [-10.08, 1.67, 33.4], [-6.3, 0.54, 33.35], [-11.9, 1.72, 31.72], [-8.42, 0.68, 31.86], [-7.85, 3.05, 30.7]], "relaxed_positions_A": [[-8.73, 0.49, 7.96], [-6.54, 1.73, 7.15], [-6.54, 3.06, 9.47], [-8.72, 4.61, 9.61], [-8.72, 0.02, 11.77], [-6.54, 1.57, 11.73], [-6.54, 3.08, 13.93], [-8.72, 4.62, 13.93], [-8.72, 0.0, 16.11], [-6.54, 1.54, 16.11], [-6.54, 3.08, 18.29], [-8.72, 4.62, 18.29], [-8.72, 0.0, 20.47], [-6.54, 1.54, 20.47], [-6.54, 3.08, 22.65], [-8.72, 4.62, 22.65], [-8.68, 12.26, 24.93], [-6.53, 1.55, 24.87], [-6.5, 2.97, 27.16], [-8.57, 4.59, 26.81], [-8.88, 0.17, 29.28], [-6.65, 1.7, 29.55], [-8.73, 6.65, 7.96], [-6.54, 7.9, 7.15], [-6.54, 9.22, 9.47], [-8.72, 10.77, 9.61], [-8.72, 6.19, 11.77], [-6.54, 7.74, 11.73], [-6.54, 9.25, 13.93], [-8.72, 10.79, 13.93], [-8.72, 6.17, 16.11], [-6.54, 7.71, 16.11], [-6.54, 9.25, 18.29], [-8.72, 10.79, 18.29], [-8.72, 6.17, 20.47], [-6.54, 7.71, 20.47], [-6.54, 9.25, 22.65], [-8.72, 10.79, 22.65], [-8.68, 6.21, 24.76], [-6.54, 7.75, 24.89], [-6.5, 9.11, 27.23], [-8.7, 10.73, 27.23], [-8.54, 6.01, 29.01], [-6.29, 7.44, 29.43], [-4.37, 0.49, 7.96], [-2.18, 1.73, 7.15], [-2.18, 3.06, 9.47], [-4.36, 4.61, 9.61], [-4.36, 0.02, 11.77], [-2.18, 1.57, 11.73], [-2.18, 3.08, 13.93], [-4.36, 4.62, 13.93], [-4.36, 0.0, 16.11], [-2.18, 1.54, 16.11], [-2.18, 3.08, 18.29], [-4.36, 4.62, 18.29], [-4.36, 0.0, 20.47], [-2.18, 1.54, 20.47], [-2.18, 3.08, 22.65], [-4.36, 4.62, 22.65], [-4.39, 0.01, 24.77], [-2.18, 1.51, 24.81], [-2.22, 3.0, 27.02], [-4.32, 4.6, 27.03], [-4.71, 12.27, 29.09], [-2.41, 1.39, 29.17], [-4.37, 6.65, 7.96], [-2.18, 7.9, 7.15], [-2.18, 9.22, 9.47], [-4.36, 10.77, 9.61], [-4.36, 6.19, 11.77], [-2.18, 7.74, 11.73], [-2.18, 9.25, 13.93], [-4.36, 10.79, 13.93], [-4.36, 6.17, 16.11], [-2.18, 7.71, 16.11], [-2.18, 9.25, 18.29], [-4.36, 10.79, 18.29], [-4.36, 6.17, 20.47], [-2.18, 7.71, 20.47], [-2.18, 9.25, 22.65], [-4.36, 10.79, 22.65], [-4.39, 6.15, 24.84], [-2.22, 7.73, 24.85], [-2.18, 9.44, 26.92], [-4.46, 10.8, 26.9], [-3.84, 6.34, 29.01], [-2.01, 8.29, 29.28], [-0.01, 0.49, 7.96], [-10.9, 1.73, 7.15], [-10.9, 3.06, 9.47], [-13.08, 4.61, 9.61], [-0.0, 0.02, 11.77], [-10.9, 1.57, 11.73], [-10.9, 3.08, 13.93], [-13.08, 4.62, 13.93], [0.0, 0.0, 16.11], [-10.9, 1.54, 16.11], [-10.9, 3.08, 18.29], [0.0, 4.62, 18.29], [-13.08, 0.0, 20.47], [-10.9, 1.54, 20.47], [-10.9, 3.08, 22.65], [-13.08, 4.62, 22.65], [-13.03, 0.07, 24.74], [-10.83, 1.56, 24.85], [-10.83, 3.25, 26.95], [-0.06, 4.59, 26.92], [-0.04, 0.25, 28.79], [-11.03, 1.83, 29.16], [-0.01, 6.65, 7.96], [-10.9, 7.9, 7.15], [-10.9, 9.22, 9.47], [-13.08, 10.77, 9.61], [-0.0, 6.19, 11.77], [-10.9, 7.74, 11.73], [-10.9, 9.25, 13.93], [-13.08, 10.79, 13.93], [0.0, 6.17, 16.11], [-10.9, 7.71, 16.11], [-10.9, 9.25, 18.29], [0.0, 10.79, 18.29], [-13.08, 6.17, 20.47], [-10.9, 7.71, 20.47], [-10.9, 9.25, 22.65], [-13.08, 10.79, 22.65], [-0.04, 6.2, 24.8], [-10.9, 7.69, 24.81], [-10.91, 9.24, 26.99], [-13.03, 10.83, 26.84], [-0.41, 6.25, 28.95], [-10.91, 7.32, 28.88], [-7.42, 9.12, 50.45], [-3.63, 12.05, 48.74], [-5.96, 8.68, 48.74], [-6.1, 6.66, 47.38], [-4.8, 10.36, 47.41], [-8.08, 7.25, 46.02], [-4.13, 6.06, 46.02], [-7.41, 9.13, 44.58], [-3.49, 7.89, 44.58], [-4.14, 12.21, 43.22], [-5.45, 8.51, 43.22], [-6.11, 6.66, 41.77], [-4.8, 10.36, 41.77], [-2.84, 9.74, 40.41], [-6.76, 10.97, 40.41], [-7.41, 9.13, 38.97], [-3.49, 7.89, 38.97], [-4.14, 12.21, 37.61], [-5.45, 8.51, 37.61], [-5.98, 6.64, 36.18], [-4.81, 10.35, 36.19], [-2.92, 9.52, 34.88], [-6.76, 10.94, 34.81], [-7.51, 9.24, 33.3], [-3.65, 7.91, 33.2], [-10.0, 10.81, 31.37], [-5.78, 8.75, 31.68], [-4.32, 10.51, 30.66], [-2.18, 11.58, 50.45], [-11.48, 2.18, 48.74], [-0.73, 11.15, 48.74], [-0.87, 9.13, 47.38], [-12.64, 0.5, 47.41], [-2.85, 9.72, 46.02], [-11.98, 8.53, 46.02], [-2.18, 11.59, 44.58], [-11.34, 10.36, 44.58], [-11.99, 2.34, 43.22], [-0.22, 10.97, 43.22], [-0.88, 9.13, 41.77], [-12.65, 0.49, 41.77], [-10.68, 12.21, 40.41], [-1.53, 1.11, 40.41], [-2.18, 11.59, 38.97], [-11.34, 10.36, 38.97], [-11.99, 2.34, 37.61], [-0.22, 10.97, 37.61], [-0.85, 9.07, 36.14], [-12.64, 0.52, 36.2], [-10.61, 12.3, 34.91], [-1.51, 1.25, 34.91], [-2.29, 11.6, 33.71], [-11.18, 10.33, 33.66], [-4.32, 11.92, 32.48], [-0.24, 10.94, 32.85], [-12.4, 11.52, 30.8], [-4.8, 4.18, 50.45], [-1.02, 7.11, 48.74], [-3.34, 3.75, 48.74], [-3.49, 1.73, 47.38], [-2.18, 5.43, 47.41], [-5.46, 2.32, 46.02], [-1.51, 1.13, 46.02], [-4.8, 4.19, 44.58], [-0.88, 2.96, 44.58], [-1.53, 7.28, 43.22], [-2.84, 3.58, 43.22], [-3.49, 1.73, 41.77], [-2.18, 5.43, 41.77], [-0.22, 4.81, 40.41], [-4.14, 6.04, 40.41], [-4.8, 4.19, 38.97], [-0.88, 2.96, 38.97], [-1.53, 7.28, 37.61], [-2.84, 3.58, 37.61], [-3.57, 1.79, 36.11], [-2.19, 5.39, 36.02], [-0.23, 4.8, 34.59], [-4.19, 5.94, 34.58], [-4.93, 4.16, 33.01], [-0.59, 2.72, 33.15], [-7.17, 4.63, 32.27], [-2.06, 2.87, 31.25], [-2.12, 5.17, 30.56], [-12.65, 6.65, 50.45], [-8.86, 9.58, 48.74], [-11.19, 6.21, 48.74], [-11.33, 4.2, 47.38], [-10.03, 7.89, 47.41], [-0.23, 4.79, 46.02], [-9.36, 3.6, 46.02], [-12.65, 6.66, 44.58], [-8.72, 5.43, 44.58], [-9.38, 9.74, 43.22], [-10.68, 6.04, 43.22], [-11.34, 4.19, 41.77], [-10.03, 7.89, 41.77], [-8.07, 7.28, 40.41], [-11.99, 8.51, 40.41], [-12.65, 6.66, 38.97], [-8.72, 5.43, 38.97], [-9.38, 9.74, 37.61], [-10.68, 6.04, 37.61], [-11.43, 4.2, 36.13], [-10.01, 7.89, 36.22], [-7.88, 7.53, 34.96], [-11.96, 8.33, 34.81], [-12.62, 6.66, 33.1], [-8.72, 5.58, 33.87], [-1.71, 7.24, 31.89], [-10.24, 6.28, 32.12], [-9.74, 8.38, 30.93], [-10.03, 1.72, 50.45], [-6.25, 4.65, 48.74], [-8.57, 1.28, 48.74], [-8.72, 11.59, 47.38], [-7.41, 2.96, 47.41], [-10.69, 12.19, 46.02], [-6.74, 10.99, 46.02], [-10.03, 1.73, 44.58], [-6.11, 0.49, 44.58], [-6.76, 4.81, 43.22], [-8.07, 1.11, 43.22], [-8.72, 11.59, 41.77], [-7.41, 2.96, 41.77], [-5.45, 2.34, 40.41], [-9.38, 3.58, 40.41], [-10.03, 1.73, 38.97], [-6.11, 0.49, 38.97], [-6.76, 4.81, 37.61], [-8.07, 1.11, 37.61], [-8.68, 11.59, 36.22], [-7.43, 2.96, 36.18], [-5.52, 2.51, 34.7], [-9.45, 3.52, 34.89], [-9.9, 1.66, 33.29], [-6.27, 0.54, 33.37], [-11.79, 1.68, 31.72], [-8.25, 0.36, 31.84], [-9.06, 4.47, 30.73]], "largest_force_eV_per_A": 0.037}, "notes_on_the_results": {"warnings": ["ZnSe's bare levels, and so the dipole, are those of its partly filled plane, and may be far from a real surface's. So may the line-up, where the crystals hardly bond.", "The joined cell has rearranged, moving an atom of Se in ZnSe by 2.2 Å, and another search could end elsewhere."]}, "run_times": ["structure search with the learned potential PET-MAD and D3 (272 atoms): 851 s on 16 vCPUs (AMD EPYC).", "r²SCAN+rVV10 potentials and edges of a bulk crystal in our DFT code, 2 runs (2 atoms): 5 to 8 s each on 16 vCPUs (AMD EPYC, Intel Xeon).", "HSE06 band edges of a bulk crystal in our DFT code, 2 runs (2 atoms): 6 to 15 s each on 16 vCPUs (AMD EPYC).", "r²SCAN+rVV10 relaxation of a slab in our DFT code (272 atoms): 789 s on 60 vCPUs (Intel Xeon).", "r²SCAN+rVV10 single point of a slab in our DFT code, 5 runs (132 to 272 atoms): 114 to 664 s each on 16 vCPUs (AMD EPYC, Intel Xeon).", "r²SCAN+rVV10 relaxation of a slab in our DFT code, 4 runs (132 to 272 atoms): 85 to 784 s each on 16 vCPUs (AMD EPYC, Intel Xeon).", "r²SCAN+rVV10 relaxation of a slab in our DFT code, with no result as it stopped with an error, 2 runs: 326 to 369 s each on 16 vCPUs (AMD EPYC)."]}